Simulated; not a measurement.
{"material": "Pnnm FeAs₂(010) on Pmn2₁ Cu₂MgSiS₄(110)", "family": "junctions of semiconductors and insulators", "design": {"substrate": "Cu2MgSiS4", "film": "FeAs2", "fit": 1}, "method": "One abrupt interface between two stoichiometric slabs in vacuum, at 0 K, with the film strained to the substrate. Indices are on the axes of each space group's standard setting. Each crystal was relaxed beforehand in r²SCAN+rVV10 in VASP. The learned potential PET-MAD ranked its faces and endings, and with D3 chose the arrangement, and but for magnetic metals and some other magnets set the film's thinning and inner displacements and each slab's far face, which DFT holds as they are. r²SCAN+rVV10 in our DFT code (PAW, 480 eV, dipole correction) relaxed up to 6 Å on each side of the interface, and the same atoms of each slab alone, for up to three pairs of endings. The values are those of the pair with the highest work of separation less the cost of its two cuts, which is the potential's less what the bare slabs gain in DFT. Band edges are those of the unstrained bulk crystals in HSE06, plus any spin–orbit shift from r²SCAN in VASP, lined up by the atoms' potentials in each slab's middle, and followed to the interface along any field there.", "check_against_measurements": {"summary": "The valence offsets were compared with published measurements on 103 pairs, whatever face was measured, and the conduction offsets on 40, many of them derived from measured gaps. They were 0.91 and 0.93 eV off (root mean square). Half of the valence offsets were within 0.38 eV, but 19 missed by over 1 eV, and the worst by 3.9 eV. Sorted afterwards, those with a face that is said to be made neutral by a partly filled plane, or with a warning of a field, did no better than predicting no change, and those with a gap of over 6 eV were about 1.2 eV off. The work and the dipole are unchecked. About a fifth of the library was added after this comparison: most of its magnets, ordered alloys and semimetals, every crystal of over 24 atoms, and those with Pr, Nd or a noble gas.", "properties": {"valence offset": {"bar": "missed, with a mean error in a change of 0.92 eV, against a bar of 0.35 and 1.76 for predicting no change", "least_change_taken_as_resolved": "0.95 eV"}, "conduction offset": {"bar": "missed, with a mean error in a change of 0.70 eV, against a bar of 0.35 and 1.42 for predicting no change", "least_change_taken_as_resolved": "0.95 eV"}}}, "warnings": ["FeAs₂ is taken to have no magnetic order, and so has no spin here, whether or not r²SCAN would give it a moment.", "Nothing tests how far the two crystals would react in time, or whether this interface could be grown. Other faces, endings or oxygen contents can give very different values."], "substrate": {"formula": "Cu2MgSiS4", "space_group": "Pmn2_1", "lattice_lengths_A": [7.507, 6.385, 6.154], "face": "(110)", "cells_in_the_ending": 1, "outer_planes_before_relaxing": "MgS, CuS at 0.4 Å, CuS at 1.2 Å, SiS at 1.7 Å", "on_the_relaxed_bare_face": "each element's outermost atom lies at a depth of 0.0 Å for S, 0.8 Å for Mg, 0.9 Å for Cu and 1.6 Å for Si", "hse06_gap_eV": 3.11, "r2scan_rvv10_gap_without_spin_orbit_coupling_eV": 2.24, "spin_orbit_coupling_included": true, "bare_ionisation_energy_eV": 5.82, "bare_electron_affinity_eV": 2.71}, "film": {"formula": "FeAs2", "space_group": "Pnnm", "lattice_lengths_A": [5.241, 5.952, 2.864], "face": "(010)", "cells_in_the_ending": 1, "outer_planes_before_relaxing": "As, Fe at 0.8 Å, As at 1.6 Å, As at 3.0 Å", "on_the_relaxed_bare_face": "each element's outermost atom lies at a depth of 0.0 Å for As and 1.0 Å for Fe", "note": "The lattice lengths are the unstrained crystal's, and the bare levels the strained film's.", "hse06_gap_eV": 1.32, "r2scan_rvv10_gap_without_spin_orbit_coupling_eV": 0.52, "spin_orbit_coupling_included": true, "bare_ionisation_energy_eV": 5.93, "bare_electron_affinity_eV": 4.6}, "fit": "4 cells of FeAs₂(010) on 1 of Cu₂MgSiS₄(110), with [101] along [001], in 60.6 Å² and 160 atoms; the film is strained by +4.1% and −2.9% in the plane and +0.2% along its normal", "values": {"valence_offset_eV": 0.04, "conduction_offset_eV": -1.74, "work_of_separation_J_per_m2": 0.72, "shortest_distance_across_A": 2.34, "interface_dipole_eV": 0.16, "alignment": "between types I and II, as the two valence edges are nearly level"}, "standard_errors": {}, "definitions": {"valence_offset_eV": "The film's valence edge less the substrate's.", "conduction_offset_eV": "The film's conduction edge less the substrate's.", "work_of_separation_J_per_m2": "The energy to part the interface into two relaxed slabs, with the film still strained.", "shortest_distance_across_A": "The shortest distance between an atom of the substrate and one of the film.", "interface_dipole_eV": "How far joining raises the film's levels against the substrate's, from where a common vacuum level puts them."}, "search": ["the learned potential PET-MAD, with D3's dispersion, relaxed 32 placings, and has a work of separation of 0.80 J/m² for this one", "Cu₂MgSiS₄ ends, before relaxing and in one cell of its face, in MgS, CuS at 0.4 Å, CuS at 1.2 Å, SiS at 1.7 Å", "FeAs₂ ends, before relaxing and in one cell of its face, in As, Fe at 0.8 Å, As at 1.6 Å, As at 3.0 Å"], "other_endings": [], "bonding": "shortest distance across 2.34 Å (As–Cu, the film's atom first); contacts within 1.17 times their covalent radii and 0.7 Å of both atoms' shortest: As–Cu 3.3 per nm² at 2.34–2.41 Å, Fe–S 1.6 per nm² at 2.56 Å, As–Mg 1.6 per nm² at 2.61 Å", "structure": {"cell_A": [[6.154, 0.0, 0.0], [0.0, 9.855, 0.0], [0.0, 0.0, 56.0]], "symbols": "Mg S Cu S Cu S Si S S Si S Cu S Cu S Mg Mg S Cu S Cu S Si S S Si S Cu S Cu S Mg Mg S Cu S Cu S Si S S Si S Cu S Cu S Mg Mg S Cu S Cu S Si S S Si S Cu S Cu S Mg As Fe As As Fe As As Fe As As Fe As As Fe As As Fe As As Fe As As Fe As As Fe As As Fe As As Fe As As Fe As As Fe As As Fe As As Fe As As Fe As As Fe As As Fe As As Fe As As Fe As As Fe As As Fe As As Fe As As Fe As As Fe As As Fe As As Fe As As Fe As As Fe As As Fe As As Fe As As Fe As", "substrate_atoms": 64, "positions_from_the_learned_potential_A": [[5.86, 2.69, 7.48], [3.65, 2.24, 6.71], [2.94, 4.13, 7.66], [0.83, 4.79, 7.23], [5.84, 8.84, 8.51], [3.76, 8.83, 7.84], [3.1, 0.91, 8.29], [0.94, 0.84, 8.37], [4.08, 5.45, 9.04], [0.08, 5.38, 9.13], [0.88, 7.3, 9.55], [3.18, 7.52, 9.59], [3.84, 1.63, 10.21], [6.13, 1.81, 10.23], [0.67, 3.97, 10.66], [3.13, 3.94, 10.72], [0.04, 8.14, 11.68], [3.76, 8.08, 11.71], [3.07, 0.38, 12.02], [0.8, 0.58, 12.05], [6.15, 4.71, 12.72], [3.88, 4.77, 12.91], [3.12, 6.75, 13.25], [0.99, 6.68, 13.33], [4.06, 1.3, 13.86], [0.05, 1.23, 13.95], [0.8, 3.2, 14.28], [3.07, 3.27, 14.47], [3.88, 7.39, 15.14], [6.15, 7.59, 15.18], [0.69, 9.76, 15.5], [3.14, 9.7, 15.57], [0.06, 3.99, 16.49], [3.76, 3.93, 16.56], [3.07, 6.1, 16.88], [0.8, 6.3, 16.92], [6.15, 0.57, 17.59], [3.88, 0.64, 17.78], [3.12, 2.61, 18.11], [0.99, 2.54, 18.19], [4.06, 7.01, 18.73], [0.05, 6.94, 18.81], [0.8, 8.92, 19.14], [3.07, 8.98, 19.34], [3.88, 3.26, 20.01], [6.15, 3.46, 20.04], [0.66, 5.63, 20.38], [3.11, 5.54, 20.41], [0.06, 9.82, 21.33], [3.76, 9.62, 21.42], [3.11, 1.92, 21.75], [0.85, 2.24, 21.83], [6.1, 6.29, 22.45], [3.82, 6.27, 22.63], [3.11, 8.24, 22.95], [0.96, 8.3, 23.0], [4.15, 3.05, 23.45], [0.13, 3.02, 23.72], [0.67, 4.99, 24.15], [2.9, 4.8, 24.26], [3.9, 8.79, 24.84], [0.04, 8.55, 25.02], [0.91, 1.73, 25.24], [3.24, 1.28, 24.78], [5.98, 4.72, 49.29], [0.43, 6.77, 48.33], [2.71, 6.37, 47.64], [5.8, 6.39, 46.26], [3.56, 6.81, 45.47], [1.33, 7.24, 44.64], [5.92, 4.78, 43.33], [0.49, 6.81, 42.51], [2.73, 6.39, 41.68], [5.81, 6.39, 40.35], [3.56, 6.81, 39.52], [1.31, 7.24, 38.7], [5.92, 4.78, 37.36], [0.49, 6.81, 36.54], [2.73, 6.39, 35.72], [5.81, 6.39, 34.38], [3.56, 6.81, 33.56], [1.31, 7.24, 32.74], [5.95, 4.77, 31.41], [0.48, 6.81, 30.59], [2.72, 6.37, 29.79], [5.79, 6.37, 28.42], [3.49, 6.79, 27.69], [1.32, 7.21, 26.76], [4.44, 7.19, 49.29], [5.04, 9.23, 48.33], [1.17, 8.83, 47.64], [4.26, 8.85, 46.26], [2.02, 9.28, 45.47], [5.95, 9.71, 44.64], [4.39, 7.24, 43.33], [5.1, 9.28, 42.51], [1.19, 8.85, 41.68], [4.27, 8.85, 40.35], [2.03, 9.27, 39.52], [5.92, 9.71, 38.7], [4.39, 7.24, 37.36], [5.1, 9.28, 36.54], [1.19, 8.85, 35.72], [4.27, 8.85, 34.38], [2.03, 9.27, 33.56], [5.92, 9.71, 32.74], [4.4, 7.23, 31.42], [5.1, 9.28, 30.62], [1.2, 8.85, 29.86], [4.19, 8.78, 28.56], [2.02, 9.21, 27.79], [6.0, 9.55, 27.13], [2.9, 9.65, 49.29], [3.5, 1.84, 48.33], [5.79, 1.44, 47.64], [2.72, 1.46, 46.26], [0.48, 1.88, 45.47], [4.41, 2.32, 44.64], [2.85, 9.71, 43.33], [3.56, 1.89, 42.51], [5.81, 1.46, 41.68], [2.73, 1.46, 40.35], [0.49, 1.88, 39.52], [4.38, 2.32, 38.7], [2.85, 9.71, 37.36], [3.56, 1.89, 36.54], [5.81, 1.46, 35.72], [2.73, 1.46, 34.38], [0.49, 1.88, 33.56], [4.38, 2.32, 32.74], [2.88, 9.72, 31.45], [3.55, 1.89, 30.61], [5.8, 1.48, 29.78], [2.7, 1.45, 28.48], [0.4, 1.86, 27.6], [4.36, 2.29, 26.89], [1.36, 2.26, 49.29], [1.96, 4.31, 48.33], [4.25, 3.9, 47.64], [1.18, 3.93, 46.26], [5.1, 4.35, 45.47], [2.87, 4.78, 44.64], [1.31, 2.32, 43.33], [2.02, 4.35, 42.51], [4.27, 3.92, 41.68], [1.19, 3.92, 40.35], [5.1, 4.35, 39.52], [2.85, 4.78, 38.7], [1.31, 2.32, 37.36], [2.02, 4.35, 36.54], [4.27, 3.92, 35.72], [1.19, 3.92, 34.38], [5.1, 4.35, 33.56], [2.85, 4.78, 32.74], [1.31, 2.32, 31.4], [2.03, 4.34, 30.56], [4.28, 3.92, 29.79], [1.21, 3.91, 28.34], [5.08, 4.32, 27.7], [2.98, 4.76, 26.69]], "relaxed_positions_A": [[5.86, 2.69, 7.48], [3.65, 2.24, 6.71], [2.94, 4.13, 7.66], [0.83, 4.79, 7.23], [5.84, 8.84, 8.51], [3.76, 8.83, 7.84], [3.1, 0.91, 8.29], [0.94, 0.84, 8.37], [4.08, 5.45, 9.04], [0.08, 5.38, 9.13], [0.88, 7.3, 9.55], [3.18, 7.52, 9.59], [3.84, 1.63, 10.21], [6.13, 1.81, 10.23], [0.67, 3.97, 10.66], [3.13, 3.94, 10.72], [0.04, 8.14, 11.68], [3.76, 8.08, 11.71], [3.07, 0.38, 12.02], [0.8, 0.58, 12.05], [6.15, 4.71, 12.72], [3.88, 4.77, 12.91], [3.12, 6.75, 13.25], [0.99, 6.68, 13.33], [4.06, 1.3, 13.86], [0.05, 1.23, 13.95], [0.8, 3.2, 14.28], [3.07, 3.27, 14.47], [3.88, 7.39, 15.14], [6.15, 7.59, 15.18], [0.69, 9.76, 15.5], [3.14, 9.7, 15.57], [0.06, 3.99, 16.49], [3.76, 3.93, 16.56], [3.07, 6.1, 16.88], [0.8, 6.3, 16.92], [6.15, 0.57, 17.59], [3.88, 0.64, 17.78], [3.12, 2.61, 18.11], [0.99, 2.54, 18.19], [4.06, 7.01, 18.73], [0.05, 6.94, 18.81], [0.8, 8.92, 19.14], [3.07, 8.98, 19.34], [3.88, 3.26, 20.01], [6.15, 3.46, 20.04], [0.65, 5.65, 20.4], [3.12, 5.57, 20.47], [-0.0, 9.81, 21.31], [3.69, 9.64, 21.43], [3.05, 1.95, 21.72], [0.81, 2.23, 21.8], [6.02, 6.31, 22.49], [3.74, 6.35, 22.73], [2.99, 8.33, 22.99], [0.84, 8.32, 23.02], [4.09, 3.11, 23.39], [0.07, 3.06, 23.65], [0.63, 4.98, 24.18], [2.89, 4.82, 24.37], [3.72, 8.96, 24.87], [-0.2, 9.4, 24.7], [0.81, 1.69, 25.16], [3.19, 1.45, 24.83], [6.13, 4.61, 49.4], [0.58, 6.66, 48.45], [2.86, 6.26, 47.75], [5.95, 6.28, 46.37], [3.71, 6.7, 45.58], [1.48, 7.14, 44.76], [6.07, 4.67, 43.44], [0.63, 6.71, 42.62], [2.88, 6.28, 41.8], [5.96, 6.28, 40.46], [3.71, 6.7, 39.64], [1.46, 7.14, 38.82], [6.07, 4.67, 37.48], [0.63, 6.71, 36.65], [2.88, 6.28, 35.83], [5.96, 6.28, 34.49], [3.71, 6.7, 33.67], [1.46, 7.14, 32.85], [6.1, 4.66, 31.51], [0.63, 6.71, 30.69], [2.86, 6.28, 29.89], [5.97, 6.3, 28.5], [3.65, 6.68, 27.84], [1.52, 7.1, 26.83], [4.59, 7.08, 49.4], [5.19, 9.13, 48.45], [1.32, 8.72, 47.75], [4.41, 8.75, 46.37], [2.17, 9.17, 45.58], [6.09, 9.6, 44.76], [4.54, 7.14, 43.44], [5.25, 9.17, 42.62], [1.34, 8.74, 41.8], [4.42, 8.74, 40.46], [2.17, 9.17, 39.64], [6.07, 9.6, 38.82], [4.54, 7.14, 37.48], [5.25, 9.17, 36.65], [1.34, 8.74, 35.83], [4.42, 8.74, 34.49], [2.17, 9.17, 33.67], [6.07, 9.6, 32.85], [4.56, 7.13, 31.52], [5.25, 9.18, 30.71], [1.34, 8.76, 29.94], [4.41, 8.72, 28.59], [2.19, 9.12, 27.88], [6.18, 9.4, 27.03], [3.05, 9.54, 49.4], [3.65, 1.74, 48.45], [5.94, 1.33, 47.75], [2.87, 1.36, 46.37], [0.63, 1.78, 45.58], [4.56, 2.21, 44.76], [3.0, 9.6, 43.44], [3.71, 1.78, 42.62], [5.96, 1.35, 41.8], [2.88, 1.35, 40.46], [0.64, 1.77, 39.64], [4.53, 2.21, 38.82], [3.0, 9.6, 37.48], [3.71, 1.78, 36.65], [5.96, 1.35, 35.83], [2.88, 1.35, 34.49], [0.64, 1.77, 33.67], [4.53, 2.21, 32.85], [3.03, 9.6, 31.54], [3.7, 1.79, 30.7], [5.93, 1.37, 29.86], [2.83, 1.37, 28.55], [0.51, 1.74, 27.7], [4.49, 2.18, 26.97], [1.51, 2.15, 49.4], [2.11, 4.2, 48.45], [4.4, 3.8, 47.75], [1.33, 3.82, 46.37], [5.25, 4.24, 45.58], [3.02, 4.67, 44.76], [1.46, 2.21, 43.44], [2.17, 4.24, 42.62], [4.42, 3.82, 41.8], [1.34, 3.81, 40.46], [5.25, 4.24, 39.64], [2.99, 4.67, 38.82], [1.46, 2.21, 37.48], [2.17, 4.24, 36.65], [4.42, 3.82, 35.83], [1.34, 3.81, 34.49], [5.25, 4.24, 33.67], [2.99, 4.67, 32.85], [1.46, 2.21, 31.5], [2.18, 4.24, 30.66], [4.41, 3.83, 29.88], [1.35, 3.81, 28.4], [5.21, 4.25, 27.8], [3.13, 4.69, 26.77]], "largest_force_eV_per_A": 0.041}, "run_times": ["structure search with the learned potential PET-MAD and D3 (160 atoms): 321 s on 16 vCPUs (AMD EPYC).", "r²SCAN+rVV10 potentials and edges of a bulk crystal in our DFT code, 2 runs (6 to 16 atoms): 11 to 19 s each on 16 vCPUs (AMD EPYC, Intel Xeon).", "HSE06 band edges of a bulk crystal in our DFT code, 2 runs (6 to 16 atoms): 8 to 22 s each on 16 vCPUs (AMD EPYC, Intel Xeon).", "r²SCAN+rVV10 relaxation of a slab in our DFT code, 3 runs (64 to 160 atoms): 71 to 1,754 s each on 16 vCPUs (AMD EPYC, Intel Xeon).", "r²SCAN+rVV10 single point of a slab in our DFT code, 3 runs (64 to 160 atoms): 32 to 561 s each on 16 vCPUs (Intel Xeon)."]}